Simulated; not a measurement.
{"material": "R-3m Ba₃As₂O₈(0001) on Pnma LaBO₃(011)", "family": "junctions of semiconductors and insulators", "design": {"substrate": "LaBO3", "film": "Ba3As2O8", "fit": 1}, "method": "One abrupt interface between two stoichiometric slabs in vacuum, at 0 K, with the film strained to the substrate. Indices are on the axes of each space group's standard setting. Each crystal was relaxed beforehand in r²SCAN+rVV10 in VASP. The learned potential PET-MAD ranked its faces and endings, and with D3 chose the arrangement, and but for magnetic metals and some other magnets set the film's thinning and inner displacements and each slab's far face, which DFT holds as they are. r²SCAN+rVV10 in our DFT code (PAW, 480 eV, dipole correction) relaxed up to 6 Å on each side of the interface, and the same atoms of each slab alone, for up to three pairs of endings. The values are those of the pair with the highest work of separation less the cost of its two cuts, which is the potential's less what the bare slabs gain in DFT. Band edges are those of the unstrained bulk crystals in HSE06, plus any spin–orbit shift from r²SCAN in VASP, lined up by the atoms' potentials in each slab's middle, and followed to the interface along any field there.", "check_against_measurements": {"summary": "The valence offsets were compared with published measurements on 103 pairs, whatever face was measured, and the conduction offsets on 40, many of them derived from measured gaps. They were 0.91 and 0.93 eV off (root mean square). Half of the valence offsets were within 0.38 eV, but 19 missed by over 1 eV, and the worst by 3.9 eV. Sorted afterwards, those with a face that is said to be made neutral by a partly filled plane, or with a warning of a field, did no better than predicting no change, and those with a gap of over 6 eV were about 1.2 eV off. The work and the dipole are unchecked. About a fifth of the library was added after this comparison: most of its magnets, ordered alloys and semimetals, every crystal of over 24 atoms, and those with Pr, Nd or a noble gas.", "properties": {"valence offset": {"bar": "missed, with a mean error in a change of 0.92 eV, against a bar of 0.35 and 1.76 for predicting no change", "least_change_taken_as_resolved": "0.95 eV"}, "conduction offset": {"bar": "missed, with a mean error in a change of 0.70 eV, against a bar of 0.35 and 1.42 for predicting no change", "least_change_taken_as_resolved": "0.95 eV"}}}, "known_limit": "Our DFT code often warns that a k-mesh, which is shifted off Γ, lacks the crystal's symmetry. For 107 bulk crystals with that warning, the HSE06 gaps were within 0.1 eV of VASP's. Its effect on the slabs is untested.", "warnings": ["Nothing tests how far the two crystals would react in time, or whether this interface could be grown. Other faces, endings or oxygen contents can give very different values."], "substrate": {"formula": "LaBO3", "space_group": "Pnma", "lattice_lengths_A": [5.806, 5.108, 8.235], "face": "(011)", "cells_in_the_ending": 1, "outer_planes_before_relaxing": "La₂O₂, O₄ at 0.7 Å, B₄ at 1.5 Å, O₄ at 2.2 Å", "on_the_relaxed_bare_face": "each element's outermost atom lies at a depth of 0.0 Å for O, 0.2 Å for La and 1.3 Å for B", "hse06_gap_eV": 6.73, "r2scan_rvv10_gap_without_spin_orbit_coupling_eV": 5.33, "spin_orbit_coupling_included": true, "bare_ionisation_energy_eV": 5.91, "bare_electron_affinity_eV": -0.82}, "film": {"formula": "Ba3As2O8", "space_group": "R-3m", "lattice_lengths_A": [5.752, 5.752, 21.204], "face": "(0001)", "cells_in_the_ending": 1, "outer_planes_before_relaxing": "Ba, O₃ at 0.6 Å, As at 1.1 Å, BaO₂ at 2.7 Å", "on_the_relaxed_bare_face": "each element's outermost atom lies at a depth of 0.0 Å for Ba, 0.4 Å for O and 1.0 Å for As", "note": "The lattice lengths are the unstrained crystal's, and the bare levels the strained film's.", "hse06_gap_eV": 6.27, "r2scan_rvv10_gap_without_spin_orbit_coupling_eV": 5.1, "spin_orbit_coupling_included": true, "bare_ionisation_energy_eV": 5.7, "bare_electron_affinity_eV": -0.57}, "fit": "2 cells of Ba₃As₂O₈(0001) on 1 of LaBO₃(011), with [1-210] along [100], in 56.3 Å² and 178 atoms; the film is strained by +0.9% and −2.7% in the plane and +0.8% along its normal", "values": {"valence_offset_eV": 0.02, "conduction_offset_eV": -0.45, "work_of_separation_J_per_m2": 1.08, "shortest_distance_across_A": 2.46, "interface_dipole_eV": -0.19, "alignment": "between types I and II, as the two valence edges are nearly level"}, "standard_errors": {}, "definitions": {"valence_offset_eV": "The film's valence edge less the substrate's.", "conduction_offset_eV": "The film's conduction edge less the substrate's.", "work_of_separation_J_per_m2": "The energy to part the interface into two relaxed slabs, with the film still strained.", "shortest_distance_across_A": "The shortest distance between an atom of the substrate and one of the film.", "interface_dipole_eV": "How far joining raises the film's levels against the substrate's, from where a common vacuum level puts them."}, "search": ["the learned potential PET-MAD, with D3's dispersion, relaxed 32 placings, and has a work of separation of 1.09 J/m² for this one", "LaBO₃ ends, before relaxing and in one cell of its face, in La₂O₂, O₄ at 0.7 Å, B₄ at 1.5 Å, O₄ at 2.2 Å", "Ba₃As₂O₈ ends, before relaxing and in one cell of its face, in Ba, O₃ at 0.6 Å, As at 1.1 Å, BaO₂ at 2.7 Å"], "other_endings": [], "bonding": "shortest distance across 2.46 Å (O–La, the film's atom first); contacts within 1.17 times their covalent radii and 0.7 Å of both atoms' shortest: O–La 3.6 per nm² at 2.46–2.51 Å, Ba–O 10.7 per nm² at 2.76–3.05 Å, Ba–B 3.6 per nm² at 3.22–3.36 Å", "structure": {"cell_A": [[5.806, 0.0, 0.0], [0.0, 9.691, 0.0], [0.0, 0.0, 56.0]], "symbols": "La La O O O O O O B B B B O O O O O O La La La La O O O O O O B B B B O O O O O O La La La La O O O O O O B B B B O O O O O O La La La La O O O O O O B B B B O O O O O O La La La La O O O O O O B B B B O O O O O O La La Ba O O O As O Ba O As O O O Ba Ba O O O As O Ba O As O O O Ba Ba O O O As O Ba O As O O O Ba Ba O O O As O Ba O As O O O Ba Ba O O O As O Ba O As O O O Ba Ba O O O As O Ba O As O O O Ba", "substrate_atoms": 100, "positions_from_the_learned_potential_A": [[1.47, 2.44, 7.35], [1.44, 7.29, 7.35], [0.73, 4.84, 7.18], [2.17, 9.68, 7.18], [3.38, 6.13, 7.92], [5.33, 1.28, 7.92], [3.38, 3.67, 7.95], [5.33, 8.51, 7.95], [3.38, 4.91, 8.54], [5.33, 0.06, 8.54], [2.36, 9.69, 8.52], [0.54, 4.84, 8.52], [2.37, 1.19, 9.23], [0.53, 6.04, 9.23], [2.34, 8.51, 9.26], [0.57, 3.67, 9.26], [5.26, 0.08, 9.94], [3.45, 4.93, 9.94], [4.33, 2.51, 10.03], [4.38, 7.36, 10.02], [1.51, 5.03, 11.46], [1.4, 0.19, 11.46], [0.53, 7.42, 11.6], [2.37, 2.58, 11.6], [3.48, 8.78, 12.15], [5.23, 3.93, 12.15], [3.41, 6.4, 12.23], [5.3, 1.55, 12.23], [3.39, 7.61, 12.87], [5.32, 2.77, 12.87], [2.42, 2.61, 12.97], [0.49, 7.46, 12.97], [2.39, 3.83, 13.61], [0.51, 8.67, 13.61], [2.33, 1.45, 13.69], [0.57, 6.29, 13.69], [5.3, 2.8, 14.25], [3.41, 7.65, 14.25], [4.32, 5.19, 14.37], [4.39, 0.35, 14.37], [1.49, 7.72, 15.81], [1.41, 2.88, 15.81], [0.51, 0.42, 15.94], [2.39, 5.27, 15.94], [3.48, 1.78, 16.49], [5.23, 6.62, 16.49], [3.41, 9.09, 16.57], [5.3, 4.24, 16.57], [3.39, 0.62, 17.21], [5.32, 5.46, 17.21], [2.42, 5.3, 17.31], [0.49, 0.46, 17.31], [2.39, 6.52, 17.95], [0.51, 1.68, 17.95], [2.33, 4.14, 18.03], [0.57, 8.99, 18.03], [5.3, 5.49, 18.59], [3.41, 0.65, 18.59], [4.32, 7.89, 18.72], [4.39, 3.04, 18.72], [1.49, 0.73, 20.15], [1.41, 5.57, 20.15], [0.51, 3.12, 20.28], [2.39, 7.96, 20.28], [3.48, 4.47, 20.83], [5.23, 9.32, 20.83], [3.41, 2.09, 20.91], [5.3, 6.94, 20.91], [3.39, 3.31, 21.56], [5.32, 8.15, 21.56], [2.42, 8.0, 21.65], [0.49, 3.15, 21.65], [2.39, 9.21, 22.29], [0.51, 4.37, 22.29], [2.33, 6.83, 22.37], [0.57, 1.99, 22.37], [5.28, 8.18, 22.93], [3.42, 3.34, 22.93], [4.31, 0.88, 23.05], [4.41, 5.74, 23.07], [1.47, 3.44, 24.5], [1.44, 8.23, 24.51], [0.53, 5.84, 24.64], [2.37, 0.98, 24.61], [3.5, 7.14, 25.24], [5.22, 2.28, 25.15], [3.39, 4.78, 25.27], [5.33, 9.61, 25.22], [3.5, 5.97, 25.96], [5.32, 1.12, 25.89], [2.41, 1.0, 25.99], [0.5, 5.86, 26.04], [2.36, 2.22, 26.62], [0.53, 7.08, 26.65], [2.41, 9.51, 26.67], [0.5, 4.65, 26.69], [5.23, 1.13, 27.25], [3.76, 5.96, 27.3], [4.29, 3.46, 27.2], [4.43, 8.41, 27.25], [2.26, 4.13, 48.82], [0.72, 1.74, 48.35], [3.78, 1.75, 48.36], [5.16, 4.11, 48.4], [5.16, 2.55, 47.77], [2.25, 4.13, 46.35], [2.26, 0.93, 46.27], [5.16, 2.58, 46.07], [2.26, 4.16, 44.65], [3.76, 0.09, 44.09], [0.75, 0.09, 44.09], [2.26, 2.6, 44.05], [5.16, 2.55, 43.51], [2.26, 0.94, 41.84], [3.66, 3.39, 41.25], [0.85, 3.4, 41.25], [5.16, 0.89, 41.3], [2.26, 4.16, 40.67], [2.26, 0.91, 39.25], [5.16, 2.55, 39.11], [5.16, 9.03, 38.98], [2.26, 0.93, 37.55], [0.85, 1.7, 36.97], [3.66, 1.7, 36.97], [2.26, 9.06, 36.92], [2.26, 4.16, 36.38], [5.16, 2.55, 34.72], [3.65, 0.19, 34.03], [0.87, 0.12, 34.12], [2.22, 2.51, 34.23], [2.23, 0.97, 33.53], [4.82, 2.84, 32.11], [2.21, 4.05, 31.97], [2.08, 1.16, 31.86], [4.94, 2.53, 30.47], [3.62, 3.18, 29.6], [0.49, 3.31, 29.79], [5.04, 0.91, 30.08], [1.82, 1.01, 29.16], [5.16, 8.98, 48.82], [3.62, 6.59, 48.35], [0.88, 6.59, 48.36], [2.25, 8.96, 48.4], [2.25, 7.39, 47.77], [5.16, 8.97, 46.35], [5.16, 5.77, 46.27], [2.25, 7.43, 46.07], [5.16, 9.01, 44.65], [0.85, 4.93, 44.09], [3.66, 4.93, 44.09], [5.16, 7.44, 44.05], [2.26, 7.39, 43.51], [5.16, 5.78, 41.84], [0.75, 8.24, 41.25], [3.75, 8.24, 41.25], [2.26, 5.73, 41.3], [5.16, 9.01, 40.67], [5.16, 5.76, 39.25], [2.25, 7.39, 39.11], [2.26, 4.19, 38.98], [5.16, 5.78, 37.55], [3.76, 6.55, 36.97], [0.75, 6.55, 36.97], [5.16, 4.21, 36.92], [5.16, 9.01, 36.38], [2.26, 7.4, 34.72], [0.74, 4.96, 34.14], [3.75, 5.02, 34.04], [5.18, 7.35, 34.26], [5.18, 5.8, 33.57], [2.58, 7.7, 32.08], [5.2, 8.89, 32.01], [5.34, 5.99, 31.9], [2.44, 7.44, 30.43], [1.02, 8.18, 29.84], [3.77, 8.13, 29.6], [2.37, 5.81, 30.04], [5.59, 5.83, 29.34]], "relaxed_positions_A": [[1.47, 2.44, 7.35], [1.44, 7.29, 7.35], [0.73, 4.84, 7.18], [2.17, 9.68, 7.18], [3.38, 6.13, 7.92], [5.33, 1.28, 7.92], [3.38, 3.67, 7.95], [5.33, 8.51, 7.95], [3.38, 4.91, 8.54], [5.33, 0.06, 8.54], [2.36, 9.69, 8.52], [0.54, 4.84, 8.52], [2.37, 1.19, 9.23], [0.53, 6.04, 9.23], [2.34, 8.51, 9.26], [0.57, 3.67, 9.26], [5.26, 0.08, 9.94], [3.45, 4.93, 9.94], [4.33, 2.51, 10.03], [4.38, 7.36, 10.02], [1.51, 5.03, 11.46], [1.4, 0.19, 11.46], [0.53, 7.42, 11.6], [2.37, 2.58, 11.6], [3.48, 8.78, 12.15], [5.23, 3.93, 12.15], [3.41, 6.4, 12.23], [5.3, 1.55, 12.23], [3.39, 7.61, 12.87], [5.32, 2.77, 12.87], [2.42, 2.61, 12.97], [0.49, 7.46, 12.97], [2.39, 3.83, 13.61], [0.51, 8.67, 13.61], [2.33, 1.45, 13.69], [0.57, 6.29, 13.69], [5.3, 2.8, 14.25], [3.41, 7.65, 14.25], [4.32, 5.19, 14.37], [4.39, 0.35, 14.37], [1.49, 7.72, 15.81], [1.41, 2.88, 15.81], [0.51, 0.42, 15.94], [2.39, 5.27, 15.94], [3.48, 1.78, 16.49], [5.23, 6.62, 16.49], [3.41, 9.09, 16.57], [5.3, 4.24, 16.57], [3.39, 0.62, 17.21], [5.32, 5.46, 17.21], [2.42, 5.3, 17.31], [0.49, 0.46, 17.31], [2.39, 6.52, 17.95], [0.51, 1.68, 17.95], [2.33, 4.14, 18.03], [0.57, 8.99, 18.03], [5.3, 5.49, 18.59], [3.41, 0.65, 18.59], [4.32, 7.89, 18.72], [4.39, 3.04, 18.72], [1.49, 0.73, 20.15], [1.41, 5.57, 20.15], [0.51, 3.12, 20.28], [2.39, 7.96, 20.28], [3.48, 4.47, 20.83], [5.23, 9.32, 20.83], [3.41, 2.09, 20.91], [5.3, 6.94, 20.91], [3.39, 3.31, 21.56], [5.32, 8.15, 21.56], [2.42, 8.0, 21.65], [0.49, 3.15, 21.65], [2.39, 9.21, 22.29], [0.51, 4.37, 22.29], [2.33, 6.83, 22.37], [0.57, 1.99, 22.37], [5.29, 8.18, 22.93], [3.42, 3.34, 22.93], [4.31, 0.88, 23.05], [4.4, 5.74, 23.06], [1.47, 3.43, 24.49], [1.43, 8.23, 24.5], [0.52, 5.82, 24.65], [2.38, 0.97, 24.61], [3.5, 7.15, 25.24], [5.22, 2.28, 25.17], [3.38, 4.78, 25.26], [5.34, 9.61, 25.22], [3.49, 5.97, 25.96], [5.32, 1.12, 25.89], [2.4, 1.0, 25.99], [0.5, 5.85, 26.05], [2.35, 2.23, 26.61], [0.53, 7.08, 26.66], [2.4, 9.51, 26.69], [0.5, 4.65, 26.71], [5.23, 1.13, 27.26], [3.76, 5.96, 27.3], [4.29, 3.46, 27.19], [4.42, 8.41, 27.25], [2.26, 4.13, 48.81], [0.72, 1.74, 48.35], [3.78, 1.75, 48.35], [5.16, 4.11, 48.39], [5.16, 2.55, 47.76], [2.25, 4.13, 46.34], [2.26, 0.93, 46.26], [5.15, 2.58, 46.07], [2.26, 4.16, 44.65], [3.76, 0.09, 44.09], [0.75, 0.09, 44.09], [2.26, 2.6, 44.04], [5.16, 2.55, 43.5], [2.26, 0.93, 41.84], [3.66, 3.39, 41.25], [0.85, 3.4, 41.25], [5.16, 0.89, 41.29], [2.25, 4.16, 40.67], [2.26, 0.91, 39.24], [5.16, 2.55, 39.1], [5.16, 9.03, 38.97], [2.26, 0.93, 37.54], [0.85, 1.7, 36.96], [3.66, 1.7, 36.96], [2.26, 9.06, 36.92], [2.26, 4.16, 36.37], [5.16, 2.55, 34.71], [3.65, 0.18, 34.04], [0.88, 0.12, 34.12], [2.22, 2.51, 34.23], [2.23, 0.96, 33.53], [4.81, 2.84, 32.12], [2.2, 4.05, 31.97], [2.07, 1.16, 31.86], [4.94, 2.53, 30.47], [3.62, 3.18, 29.6], [0.49, 3.31, 29.81], [5.04, 0.91, 30.09], [1.81, 1.01, 29.15], [5.16, 8.98, 48.81], [3.62, 6.59, 48.35], [0.88, 6.59, 48.35], [2.25, 8.96, 48.39], [2.25, 7.39, 47.76], [5.16, 8.97, 46.34], [5.16, 5.77, 46.26], [2.25, 7.43, 46.07], [5.16, 9.01, 44.65], [0.85, 4.93, 44.09], [3.66, 4.93, 44.09], [5.16, 7.44, 44.04], [2.26, 7.39, 43.5], [5.16, 5.78, 41.84], [0.75, 8.24, 41.25], [3.75, 8.24, 41.25], [2.26, 5.73, 41.29], [5.16, 9.01, 40.67], [5.16, 5.76, 39.24], [2.25, 7.39, 39.1], [2.26, 4.19, 38.97], [5.16, 5.78, 37.54], [3.76, 6.55, 36.96], [0.75, 6.55, 36.96], [5.16, 4.21, 36.92], [5.16, 9.01, 36.37], [2.26, 7.4, 34.71], [0.73, 4.96, 34.14], [3.76, 5.02, 34.05], [5.19, 7.35, 34.26], [5.18, 5.8, 33.58], [2.58, 7.71, 32.09], [5.21, 8.89, 32.01], [5.34, 5.98, 31.91], [2.44, 7.44, 30.43], [1.03, 8.18, 29.85], [3.77, 8.14, 29.61], [2.39, 5.81, 30.06], [5.61, 5.83, 29.34]], "largest_force_eV_per_A": 0.01}, "run_times": ["structure search with the learned potential PET-MAD and D3 (178 atoms): 319 s on 16 vCPUs (Intel Xeon).", "r²SCAN+rVV10 potentials and edges of a bulk crystal in our DFT code, 2 runs (13 to 20 atoms): 8 to 9 s each on 16 vCPUs (AMD EPYC).", "HSE06 band edges of a bulk crystal in our DFT code, 2 runs (13 to 20 atoms): 14 to 15 s each on 16 vCPUs (AMD EPYC).", "r²SCAN+rVV10 relaxation of a slab in our DFT code, 3 runs (78 to 178 atoms): 87 to 506 s each on 16 vCPUs (AMD EPYC).", "r²SCAN+rVV10 single point of a slab in our DFT code, 3 runs (78 to 178 atoms): 43 to 309 s each on 16 vCPUs (AMD EPYC, Intel Xeon)."]}